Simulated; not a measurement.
{"formula": "Ra3Al2Ge2", "space_group": "Immm", "property": "plasma frequency and Fermi velocity", "method": {"name": "r²SCAN", "program": "The DFT code and BoltzTraP2 26.3.1", "known_error": "In our tests on 28 metals, its plasma frequencies missed the measured ones by 13% in the median and were mostly too high, most of all in the magnets Fe and FeSn, at 1.7 and 2.6 times the measured."}, "notes": ["BoltzTraP2 interpolated the bands from 420 irreducible k-points. The sums over the Fermi surface are at 300 K, without spin–orbit coupling. The plasma frequency is Drude's, unscreened. All electrons are taken to have one mean free path λ, which isn't calculated. Correlations that make electrons heavier are left out.", "The remaining notes are on the crystal's structure and ground state.", "Nearly all the compounds of Ra from which the hull is built are copies of like elements' compounds, so a missing competing phase is likelier than usual."], "structure": {"cell": {"a": 4.409, "b": 5.339, "c": 20.445}, "sites": [["Ra", "2a", 0, 0, 0], ["Ra", "4j", 0.5, 0, 0.184], ["Al", "4i", 0, 0, 0.4362], ["Ge", "4j", 0.5, 0, 0.3675]], "relaxed_in": "r²SCAN", "starting_structure": "a guess, made by putting other elements into another crystal's structure, with its cell estimated from like compounds, by learned potentials and a fit to DFT's volumes"}, "values": {"plasma_frequency_eV": 2.05, "rms_fermi_velocity_1e5_m_per_s": 3.86, "resistivity_times_mean_free_path_1e-16_ohm_m2": 47.2, "lowest_plasma_frequency_eV": 0.58, "highest_plasma_frequency_eV": 2.83, "resistivity_times_mean_free_path_along_best_axis_1e-16_ohm_m2": 25.7, "resistivity_times_mean_free_path_along_worst_axis_1e-16_ohm_m2": 502}, "ground_state": {"method": "r²SCAN", "program": "dft", "energy_above_hull_meV_per_atom": 0, "magnetic_order": "none"}, "notes_on_the_results": {"notes": ["The plasma frequency is 2.83 eV along a, 2.08 along b and 0.58 along c, with a root mean square of 2.05. On their own k-mesh, these sums have 0.37 states per eV and atom at the Fermi level.", "The resistivity times λ is 25.7 × 10⁻¹⁶ Ω m² along a, 44.1 along b and 502 along c, with a harmonic mean of 47.2."]}, "run_times": {"this_property": ["r²SCAN single point with band energies (7 atoms, 240 k-points, bands at 65 k-points): 45 s on 4 vCPUs (Intel Xeon).", "r²SCAN single point with band energies, 4 runs (7 atoms, 240 k-points): from 11 s (bands at 320 k-points) to 32 s (bands at 420 k-points) on 16 vCPUs, summing to 80 s.", "BoltzTraP2, band interpolation and Boltzmann transport, 3 runs (7 atoms, 3 bands): from 2 s (65 irreducible k-points) to 4 s (420 irreducible k-points) on 4 vCPUs (AMD EPYC), summing to 8 s.", "Together these used 25 vCPU-minutes."]}}